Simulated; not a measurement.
{"material": "Pnma MoO₃(100) on Fm-3m SrS(100)", "family": "junctions of semiconductors and insulators", "design": {"substrate": "SrS", "film": "MoO3", "fit": 1}, "method": "One abrupt interface between two stoichiometric slabs in vacuum, at 0 K, with the film strained to the substrate. Indices are on the axes of each space group's standard setting. Each crystal was relaxed beforehand in r²SCAN+rVV10 in VASP. The learned potential PET-MAD ranked its faces and endings, and with D3 chose the arrangement, and but for magnetic metals and some other magnets set the film's thinning and inner displacements and each slab's far face, which DFT holds as they are. r²SCAN+rVV10 in our DFT code (PAW, 480 eV, dipole correction) relaxed up to 6 Å on each side of the interface, and the same atoms of each slab alone, for up to three pairs of endings. The values are those of the pair with the highest work of separation less the cost of its two cuts, which is the potential's less what the bare slabs gain in DFT. Band edges are those of the unstrained bulk crystals in HSE06, plus any spin–orbit shift from r²SCAN in VASP, lined up by the atoms' potentials in each slab's middle, and followed to the interface along any field there.", "check_against_measurements": {"summary": "The valence offsets were compared with published measurements on 103 pairs, whatever face was measured, and the conduction offsets on 40, many of them derived from measured gaps. They were 0.91 and 0.93 eV off (root mean square). Half of the valence offsets were within 0.38 eV, but 19 missed by over 1 eV, and the worst by 3.9 eV. Sorted afterwards, those with a face that is said to be made neutral by a partly filled plane, or with a warning of a field, did no better than predicting no change, and those with a gap of over 6 eV were about 1.2 eV off. The work and the dipole are unchecked. About a fifth of the library was added after this comparison: most of its magnets, ordered alloys and semimetals, every crystal of over 24 atoms, and those with Pr, Nd or a noble gas.", "properties": {"valence offset": {"bar": "missed, with a mean error in a change of 0.92 eV, against a bar of 0.35 and 1.76 for predicting no change", "least_change_taken_as_resolved": "0.95 eV"}, "conduction offset": {"bar": "missed, with a mean error in a change of 0.70 eV, against a bar of 0.35 and 1.42 for predicting no change", "least_change_taken_as_resolved": "0.95 eV"}}}, "known_limit": "Our DFT code often warns that a k-mesh, which is shifted off Γ, lacks the crystal's symmetry. For 107 bulk crystals with that warning, the HSE06 gaps were within 0.1 eV of VASP's. Its effect on the slabs is untested.", "warnings": ["Nothing tests how far the two crystals would react in time, or whether this interface could be grown. Other faces, endings or oxygen contents can give very different values."], "caution": "Some of these results are doubtful; see the notes after them.", "substrate": {"formula": "SrS", "space_group": "Fm-3m", "lattice_lengths_A": [6.025, 6.025, 6.025], "face": "(100)", "cells_in_the_ending": 1, "outer_planes_before_relaxing": "SrS, SrS at 3.0 Å", "on_the_relaxed_bare_face": "each element's outermost atom lies at a depth of 0.0 Å for S and 0.0 Å for Sr", "hse06_gap_eV": 3.42, "r2scan_rvv10_gap_without_spin_orbit_coupling_eV": 2.86, "spin_orbit_coupling_included": true, "bare_ionisation_energy_eV": 5.1, "bare_electron_affinity_eV": 1.68}, "film": {"formula": "MoO3", "space_group": "Pnma", "lattice_lengths_A": [13.616, 3.687, 3.901], "face": "(100)", "cells_in_the_ending": 1, "outer_planes_before_relaxing": "O, MoO at 1.8 Å, O at 2.2 Å", "on_the_relaxed_bare_face": "each element's outermost atom lies at a depth of 0.0 Å for O and 1.7 Å for Mo", "note": "The lattice lengths are the unstrained crystal's, and the bare levels the strained film's.", "hse06_gap_eV": 3.2, "r2scan_rvv10_gap_without_spin_orbit_coupling_eV": 2.25, "spin_orbit_coupling_included": true, "bare_ionisation_energy_eV": 9.49, "bare_electron_affinity_eV": 6.28}, "fit": "5 cells of MoO₃(100) on 4 of SrS(100), with [012] along [011], in 72.6 Å² and 168 atoms; the film is strained by +3.4% and −2.3% in the plane and −1.3% along its normal", "values": {"valence_offset_eV": -2.33, "conduction_offset_eV": -2.54, "work_of_separation_J_per_m2": 0.45, "shortest_distance_across_A": 2.58, "interface_dipole_eV": 2.06, "alignment": "staggered (type II), with the lower conduction edge in MoO₃ and the higher valence edge in SrS"}, "standard_errors": {}, "definitions": {"valence_offset_eV": "The film's valence edge less the substrate's.", "conduction_offset_eV": "The film's conduction edge less the substrate's.", "work_of_separation_J_per_m2": "The energy to part the interface into two relaxed slabs, with the film still strained.", "shortest_distance_across_A": "The shortest distance between an atom of the substrate and one of the film.", "interface_dipole_eV": "How far joining raises the film's levels against the substrate's, from where a common vacuum level puts them."}, "search": ["the learned potential PET-MAD, with D3's dispersion, relaxed 32 placings, and has a work of separation of 0.63 J/m² for this one", "SrS ends, before relaxing and in one cell of its face, in SrS, SrS at 3.0 Å", "MoO₃ ends, before relaxing and in one cell of its face, in O, MoO at 1.8 Å, O at 2.2 Å"], "other_endings": [], "bonding": "shortest distance across 2.58 Å (O–Sr, the film's atom first); contacts within 1.17 times their covalent radii and 0.7 Å of both atoms' shortest: O–Sr 5.5 per nm² at 2.58–2.81 Å", "structure": {"cell_A": [[8.521, 0.0, 0.0], [0.0, 8.521, 0.0], [0.0, 0.0, 50.4]], "symbols": "Sr S Sr S Sr S Sr S Sr S Sr S Sr S Sr S Sr S Sr S Sr S Sr S Sr S Sr S Sr S Sr S Sr S Sr S Sr S Sr S Sr S Sr S Sr S Sr S O Mo O O O O Mo O O Mo O O O O Mo O O Mo O O O O Mo O O Mo O O O O Mo O O Mo O O O O Mo O O Mo O O O O Mo O O Mo O O O O Mo O O Mo O O O O Mo O O Mo O O O O Mo O O Mo O O O O Mo O O Mo O O O O Mo O O Mo O O O O Mo O O Mo O O O O Mo O O Mo O O O O Mo O O Mo O O O O Mo O", "substrate_atoms": 48, "positions_from_the_learned_potential_A": [[2.13, 2.13, 6.62], [0.0, 4.26, 6.58], [0.0, 0.0, 9.56], [2.13, 2.13, 9.58], [2.13, 2.13, 12.59], [0.0, 0.0, 12.59], [0.0, 0.0, 15.6], [2.13, 2.13, 15.6], [2.14, 2.12, 18.66], [8.52, 0.01, 18.57], [0.02, 0.01, 21.7], [2.13, 2.14, 21.55], [2.13, 6.39, 6.62], [0.0, 0.0, 6.58], [0.0, 4.26, 9.56], [2.13, 6.39, 9.58], [2.13, 6.39, 12.59], [-0.0, 4.26, 12.59], [-0.0, 4.26, 15.6], [2.13, 6.39, 15.6], [2.13, 6.4, 18.66], [0.0, 4.26, 18.57], [8.51, 4.22, 21.71], [2.12, 6.42, 21.53], [6.39, 2.13, 6.62], [4.26, 4.26, 6.58], [4.27, 0.0, 9.56], [6.39, 2.13, 9.58], [6.39, 2.13, 12.59], [4.26, -0.0, 12.59], [4.26, -0.0, 15.6], [6.39, 2.13, 15.6], [6.38, 2.13, 18.66], [4.26, 0.0, 18.59], [4.28, 0.02, 21.83], [6.37, 2.13, 21.54], [6.39, 6.39, 6.62], [4.26, 0.0, 6.58], [4.27, 4.26, 9.56], [6.39, 6.39, 9.58], [6.39, 6.39, 12.59], [4.26, 4.26, 12.59], [4.26, 4.26, 15.6], [6.39, 6.39, 15.6], [6.39, 6.39, 18.63], [4.25, 4.27, 18.58], [4.21, 4.28, 21.75], [6.42, 6.36, 21.48], [5.11, 8.39, 43.82], [5.0, 8.33, 42.16], [3.42, 7.59, 41.91], [4.32, 1.64, 41.68], [1.77, 6.75, 39.79], [2.66, 0.8, 39.58], [1.1, 0.04, 39.32], [1.0, 8.5, 37.65], [3.56, 7.65, 37.09], [3.66, 7.71, 35.42], [1.84, 6.72, 35.16], [2.63, 0.76, 34.94], [3.45, 7.57, 33.08], [4.25, 1.62, 32.86], [2.43, 0.61, 32.6], [2.54, 0.67, 30.93], [5.09, 8.34, 30.37], [4.98, 8.3, 28.71], [3.41, 7.5, 28.43], [4.31, 1.56, 28.19], [1.79, 6.67, 26.11], [2.63, 0.73, 26.08], [1.1, 8.41, 25.84], [0.87, 8.5, 24.16], [1.71, 6.68, 43.82], [1.6, 6.63, 42.16], [0.01, 5.89, 41.91], [0.92, 8.46, 41.68], [6.88, 5.05, 39.79], [7.78, 7.62, 39.58], [6.21, 6.85, 39.32], [6.11, 6.8, 37.65], [0.15, 5.95, 37.09], [0.25, 6.01, 35.42], [6.95, 5.02, 35.16], [7.74, 7.58, 34.94], [0.04, 5.87, 33.08], [0.84, 8.44, 32.86], [7.54, 7.43, 32.6], [7.65, 7.48, 30.93], [1.68, 6.63, 30.37], [1.59, 6.58, 28.72], [0.02, 5.8, 28.42], [0.9, 8.36, 28.14], [6.89, 4.97, 26.3], [7.76, 7.56, 26.07], [6.2, 6.73, 25.97], [5.82, 6.85, 24.33], [6.82, 4.98, 43.82], [6.71, 4.92, 42.16], [5.12, 4.18, 41.91], [6.03, 6.75, 41.68], [3.47, 3.34, 39.79], [4.37, 5.92, 39.58], [2.8, 5.15, 39.32], [2.7, 5.1, 37.65], [5.26, 4.24, 37.09], [5.36, 4.31, 35.42], [3.54, 3.31, 35.16], [4.34, 5.87, 34.94], [5.16, 4.16, 33.08], [5.95, 6.73, 32.86], [4.14, 5.72, 32.6], [4.24, 5.78, 30.93], [6.8, 4.93, 30.37], [6.7, 4.87, 28.71], [5.13, 4.09, 28.43], [6.02, 6.67, 28.19], [3.49, 3.22, 26.34], [4.34, 5.82, 26.22], [2.84, 4.97, 25.85], [2.95, 4.78, 24.17], [3.41, 3.28, 43.82], [3.3, 3.22, 42.16], [1.72, 2.48, 41.91], [2.62, 5.05, 41.68], [0.07, 1.64, 39.79], [0.96, 4.21, 39.58], [7.91, 3.45, 39.32], [7.82, 3.39, 37.65], [1.85, 2.54, 37.09], [1.95, 2.6, 35.42], [0.13, 1.61, 35.16], [0.93, 4.17, 34.94], [1.75, 2.46, 33.08], [2.54, 5.03, 32.86], [0.73, 4.02, 32.6], [0.83, 4.07, 30.93], [3.39, 3.22, 30.37], [3.28, 3.18, 28.71], [1.72, 2.38, 28.43], [2.6, 4.96, 28.2], [0.05, 1.6, 26.31], [0.99, 4.16, 26.11], [7.96, 3.33, 25.87], [7.91, 3.39, 24.17], [0.0, 1.57, 43.82], [8.41, 1.51, 42.16], [6.83, 0.77, 41.91], [7.73, 3.34, 41.68], [5.18, 8.46, 39.79], [6.07, 2.51, 39.58], [4.51, 1.74, 39.32], [4.41, 1.69, 37.65], [6.96, 0.83, 37.09], [7.07, 0.9, 35.42], [5.25, 8.42, 35.16], [6.04, 2.46, 34.94], [6.86, 0.76, 33.08], [7.65, 3.32, 32.86], [5.84, 2.31, 32.6], [5.94, 2.37, 30.93], [8.5, 1.52, 30.37], [8.4, 1.47, 28.71], [6.84, 0.69, 28.45], [7.72, 3.26, 28.18], [5.17, 8.41, 26.44], [6.08, 2.45, 25.99], [4.53, 1.6, 25.9], [4.38, 1.36, 24.22]], "relaxed_positions_A": [[2.13, 2.13, 6.62], [0.0, 4.26, 6.58], [0.0, 0.0, 9.56], [2.13, 2.13, 9.58], [2.13, 2.13, 12.59], [0.0, 0.0, 12.59], [0.0, 0.0, 15.6], [2.13, 2.13, 15.6], [2.15, 2.11, 18.62], [8.53, -0.01, 18.59], [0.02, -0.02, 21.64], [2.14, 2.11, 21.54], [2.13, 6.39, 6.62], [0.0, 0.0, 6.58], [0.0, 4.26, 9.56], [2.13, 6.39, 9.58], [2.13, 6.39, 12.59], [0.0, 4.26, 12.59], [0.0, 4.26, 15.6], [2.13, 6.39, 15.6], [2.14, 6.38, 18.62], [0.01, 4.24, 18.6], [8.55, 4.2, 21.65], [2.15, 6.4, 21.53], [6.39, 2.13, 6.62], [4.26, 4.26, 6.58], [4.27, 0.0, 9.56], [6.39, 2.13, 9.58], [6.39, 2.13, 12.59], [4.26, 0.0, 12.59], [4.26, 0.0, 15.6], [6.39, 2.13, 15.6], [6.39, 2.12, 18.62], [4.27, -0.01, 18.63], [4.3, -0.01, 21.82], [6.39, 2.08, 21.53], [6.39, 6.39, 6.62], [4.26, 0.0, 6.58], [4.27, 4.26, 9.56], [6.39, 6.39, 9.58], [6.39, 6.39, 12.59], [4.26, 4.26, 12.59], [4.26, 4.26, 15.6], [6.39, 6.39, 15.6], [6.39, 6.38, 18.59], [4.26, 4.25, 18.62], [4.23, 4.24, 21.73], [6.45, 6.29, 21.48], [5.09, 8.43, 43.7], [4.99, 8.37, 42.04], [3.4, 7.63, 41.78], [4.3, 1.68, 41.56], [1.75, 6.79, 39.66], [2.64, 0.84, 39.46], [1.08, 0.08, 39.19], [0.98, 8.54, 37.53], [3.54, 7.69, 36.96], [3.64, 7.75, 35.29], [1.82, 6.76, 35.04], [2.61, 0.8, 34.82], [3.43, 7.61, 32.95], [4.23, 1.66, 32.73], [2.41, 0.65, 32.47], [2.52, 0.7, 30.81], [5.07, 8.37, 30.25], [4.95, 8.32, 28.58], [3.38, 7.54, 28.33], [4.3, 1.6, 28.11], [1.76, 6.71, 26.16], [2.62, 0.75, 26.01], [1.04, 8.5, 25.76], [0.9, 8.51, 24.07], [1.69, 6.72, 43.7], [1.58, 6.66, 42.04], [-0.01, 5.92, 41.78], [0.9, 8.49, 41.56], [6.86, 5.08, 39.66], [7.76, 7.66, 39.46], [6.19, 6.89, 39.19], [6.09, 6.84, 37.53], [0.13, 5.98, 36.96], [0.23, 6.05, 35.29], [6.93, 5.05, 35.04], [7.72, 7.62, 34.82], [0.02, 5.91, 32.95], [0.82, 8.47, 32.73], [7.53, 7.46, 32.47], [7.63, 7.52, 30.81], [1.66, 6.67, 30.25], [1.55, 6.61, 28.58], [-0.01, 5.83, 28.32], [0.87, 8.4, 28.07], [6.89, 5.02, 26.18], [7.74, 7.58, 25.96], [6.13, 6.81, 25.83], [5.77, 7.02, 24.19], [6.8, 5.02, 43.7], [6.69, 4.96, 42.04], [5.11, 4.22, 41.78], [6.01, 6.79, 41.56], [3.46, 3.38, 39.66], [4.35, 5.95, 39.46], [2.78, 5.19, 39.19], [2.69, 5.13, 37.53], [5.24, 4.28, 36.96], [5.34, 4.34, 35.29], [3.52, 3.35, 35.04], [4.32, 5.91, 34.82], [5.14, 4.2, 32.95], [5.93, 6.77, 32.73], [4.12, 5.76, 32.47], [4.22, 5.82, 30.81], [6.78, 4.97, 30.25], [6.68, 4.9, 28.58], [5.11, 4.13, 28.33], [6.0, 6.71, 28.09], [3.49, 3.27, 26.27], [4.34, 5.86, 26.08], [2.76, 5.07, 25.78], [2.85, 4.83, 24.11], [3.39, 3.31, 43.7], [3.28, 3.26, 42.04], [1.7, 2.52, 41.78], [2.6, 5.09, 41.56], [0.05, 1.68, 39.66], [0.94, 4.25, 39.46], [7.89, 3.48, 39.19], [7.8, 3.43, 37.53], [1.83, 2.58, 36.96], [1.94, 2.64, 35.29], [0.11, 1.65, 35.04], [0.91, 4.21, 34.82], [1.73, 2.5, 32.95], [2.52, 5.07, 32.73], [0.71, 4.06, 32.47], [0.81, 4.11, 30.81], [3.37, 3.26, 30.25], [3.25, 3.21, 28.58], [1.69, 2.42, 28.33], [2.58, 5.0, 28.1], [0.06, 1.62, 26.23], [0.97, 4.17, 26.04], [7.89, 3.4, 25.75], [7.91, 3.45, 24.06], [-0.02, 1.61, 43.7], [8.39, 1.55, 42.04], [6.81, 0.81, 41.78], [7.71, 3.38, 41.56], [5.16, 8.49, 39.66], [6.05, 2.55, 39.46], [4.49, 1.78, 39.19], [4.39, 1.73, 37.53], [6.95, 0.87, 36.96], [7.05, 0.94, 35.29], [5.23, 8.46, 35.04], [6.02, 2.5, 34.82], [6.84, 0.79, 32.95], [7.63, 3.36, 32.73], [5.82, 2.35, 32.47], [5.92, 2.41, 30.81], [8.48, 1.56, 30.25], [8.37, 1.5, 28.58], [6.81, 0.73, 28.34], [7.69, 3.3, 28.09], [5.17, 8.46, 26.35], [6.07, 2.49, 25.89], [4.47, 1.67, 25.79], [4.33, 1.44, 24.12]], "largest_force_eV_per_A": 0.081}, "notes_on_the_results": {"warnings": ["The slab of SrS carries a field, by which its levels are put 0.14 eV higher at the interface than in its middle. The values are less sure for that.", "The joined cell has next to no gap in r²SCAN, so the offsets depend on how the states there are filled."]}, "run_times": ["structure search with the learned potential PET-MAD and D3 (168 atoms): 439 s on 16 vCPUs (AMD EPYC).", "r²SCAN+rVV10 potentials and edges of a bulk crystal in our DFT code, 2 runs (2 to 16 atoms): 4 to 6 s each on 16 vCPUs (AMD EPYC).", "HSE06 band edges of a bulk crystal in our DFT code, 2 runs (2 to 16 atoms): 4 to 13 s each on 16 vCPUs (AMD EPYC, Intel Xeon).", "r²SCAN+rVV10 relaxation of a slab in our DFT code, 3 runs (48 to 168 atoms): 17 to 1,115 s each on 16 vCPUs (AMD EPYC).", "r²SCAN+rVV10 single point of a slab in our DFT code, 3 runs (48 to 168 atoms): 46 to 361 s each on 16 vCPUs (AMD EPYC, Intel Xeon)."]}